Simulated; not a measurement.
{"property": "segregation of a dopant, solute or vacancy to a planar fault", "host": "Ge", "host_structure": "diamond-cubic", "fault": "coherent twin boundary on (1 1 1)", "guest": "Ti on a site of Ge, neutral", "series": ["Guests on sites of Ge at the coherent twin boundary on (1 1 1) in diamond-cubic Ge"], "definition": "A segregation energy is that of the cell with the guest at a site, less that with it at the reference, 7.8 Å from the fault's middle. A negative one means that the fault binds the guest. The record is for this charge alone, which needn't be the stable one.", "method": "r²SCAN in VASP 6.6.1, with plane waves and PAW, in a fixed periodic cell of 240 sites, in which the faults lie 16 Å apart and the guest 13.9 Å from its images. The learned potential PET-MAD, which knows no charge, relaxed 20 starts, with the guest or its neighbours pushed off each site. r²SCAN relaxed every atom, from each ideal site, shaken and without symmetry. It took the PAW files Ge and Ti_sv, and our own optimiser moved the atoms. Any Bader charges are critic2's, on VASP's grid, and any moments are within the PAW spheres. The plane waves had a cutoff of 350 eV, with Gaussian smearing of 0.01 eV, and energies are taken to zero width. The k-mesh was 2×2×1, shifted off Γ. Each final structure was run with and without spin, unless it had closed shells and a gap of over 0.4 eV, and the lower state kept. HSE06 and PBEsol repeated the main sites as single points on r²SCAN's structures, at 350 and 350 eV. The structures were scaled by 1.004 for PBEsol, which brings the pure host to that functional's own volume. HSE06 began from r²SCAN's spin, at the one k-point (¼, ¼, ¼) and with a coarser grid for the orbitals, and its energies add r²SCAN's change from those to its own mesh and grid. There is no spin–orbit coupling, and no vibration or temperature. Neighbours are listed out to 3.00 Å, or to 1.22 times the nearest one's distance if that is more. The clean fault's and the perfect crystal's values are from smaller cells, with their own meshes and cutoffs.", "known_errors": "No segregation energy has been checked against a measurement. Wider or longer cells moved ten guests' energies by 0.003 eV (3%) on average, and at most by 0.019. A search with about three times the starts, and harder shakes, changed one of 32 cases drawn at random by over 0.01 eV: an interstitial H, by 0.08. None of those guests had a lone pair. Any checks and tests that are quoted were made in another program, our DFT code, on like cells. On 33 cases in semiconductors, the two programs' segregation energies differed on average by 0.005 eV (2%) in r²SCAN and 0.004 (2%) in HSE06, and at most by 0.04 of 1.5 eV.", "segregation_energy_on_the_site_nearest_the_fault's_middle_eV": {"r2SCAN": -0.11, "HSE06": -0.093, "PBEsol": -0.131}, "agreement": "The methods agree on the sign. They span 0.038, or 34% of their mean size.", "sites": [{"height_ang": -1.24, "segregation_energy_eV": {"r2SCAN": -0.11, "HSE06": -0.093, "PBEsol": -0.131}, "r2SCAN": {"without_the_guest": {"stacking": "hexagonal", "neighbours_ang": "3 Ge at 2.460, 1 Ge at 2.479"}, "neighbours_ang": "1 Ge at 2.510, 3 Ge at 2.524", "move_off_the_site_ang": 0.03, "bader_charge_e": 1.3, "gap_on_a_mesh_that_misses_the_band_edges_eV": 0.73}}, {"height_ang": -2.06, "segregation_energy_eV": {"r2SCAN": -0.061, "HSE06": -0.051, "PBEsol": -0.067}, "r2SCAN": {"without_the_guest": {"stacking": "cubic", "neighbours_ang": "4 Ge at 2.459"}, "neighbours_ang": "3 Ge at 2.523, 1 Ge at 2.532", "move_off_the_site_ang": 0.04, "bader_charge_e": 1.3, "gap_on_a_mesh_that_misses_the_band_edges_eV": 0.64}}, {"height_ang": -4.52, "segregation_energy_eV": {"r2SCAN": -0.011}, "r2SCAN": {"without_the_guest": {"stacking": "cubic", "neighbours_ang": "4 Ge at 2.458"}, "neighbours_ang": "3 Ge at 2.520, 1 Ge at 2.523", "move_off_the_site_ang": 0.0, "bader_charge_e": 1.3, "gap_on_a_mesh_that_misses_the_band_edges_eV": 0.68}}, {"height_ang": -5.33, "segregation_energy_eV": {"r2SCAN": 0.006}, "r2SCAN": {"without_the_guest": {"stacking": "cubic", "neighbours_ang": "4 Ge at 2.459"}, "neighbours_ang": "4 Ge at 2.521", "move_off_the_site_ang": 0.01, "bader_charge_e": 1.3, "gap_on_a_mesh_that_misses_the_band_edges_eV": 0.66}}, {"height_ang": -7.79, "role": "the reference", "stands_at_eV": 0.0, "r2SCAN": {"without_the_guest": {"stacking": "cubic", "neighbours_ang": "4 Ge at 2.459"}, "neighbours_ang": "4 Ge at 2.522", "move_off_the_site_ang": 0.0, "bader_charge_e": 1.3, "gap_on_a_mesh_that_misses_the_band_edges_eV": 0.67}}], "change_in_the_fault's_energy_for_each_percent_of_those_sites_mJ_per_m2": {"about": "It's an estimate for dilute guests spread at random, with no segregation. One part sums the energies on the 6 atomic planes of Ge nearest the fault, and is uncertain by about 0.4, from the reference alone. The other is from the clean fault's energies in our DFT code under biaxial strains of ±2%, as each per cent changes the lattice by +0.104%, taken as alike along all axes.", "r2SCAN": -3.6, "its_parts": {"from_the_sites": -4.2, "from_the_lattice": 0.5}}, "relaxation_volume_at_the_reference_from_the_cell's_pressure_r2SCAN_ang3": 7.1, "clean_fault_r2SCAN": {"energy_mJ_per_m2": 33.8, "expansion_along_the_normal_ang": 0.009, "volume_for_each_site_ang3": 22.92}, "perfect_crystal_r2SCAN": {"space_group": "Fd-3m (227)", "unstrained_cell_to_which_the_indices_refer": {"a_ang": 5.68, "b_ang": 5.68, "c_ang": 5.68, "alpha": 90.0, "beta": 90.0, "gamma": 90.0}, "bulk_modulus_at_fixed_shape_and_sites_GPa": 73, "unstrained_gap_on_its_own_denser_mesh_eV": 0.37}, "structures_r2SCAN": {"about": "The atoms are those nearest the guest, in Å from it, with z along the fault's normal.", "cell_ang": [[12.049, -6.957, 0.0], [0.0, 13.913, 0.0], [0.0, 0.0, 32.812]], "at_a_height_of_-1.24_ang": ["Ti 0.000 0.000 0.000", "Ge -0.004 -0.001 2.510", "Ge 2.050 1.186 -0.873", "Ge -0.003 -2.368 -0.873", "Ge -2.053 1.183 -0.873", "Ge 4.035 0.006 -0.029", "Ge 2.021 3.494 -0.029", "Ge 2.011 -3.499 -0.029", "Ge -2.017 -3.499 -0.028", "Ge -2.026 3.493 -0.029", "Ge 2.015 1.165 3.300", "Ge -4.039 0.005 -0.029", "Ge -0.004 -2.333 3.300", "Ge -2.023 1.166 3.301", "Ge 2.024 1.170 -3.326", "Ge -0.002 -2.340 -3.326", "Ge -2.029 1.170 -3.325"], "at_the_reference": ["Ti 0.000 0.000 0.000", "Ge -2.058 1.189 -0.842", "Ge 0.002 -2.378 -0.841", "Ge 0.002 0.000 2.523", "Ge 2.061 1.188 -0.840", "Ge -4.037 0.004 -0.002", "Ge -2.013 -3.501 -0.002", "Ge -2.022 3.496 -0.002", "Ge 2.027 3.495 -0.002", "Ge -2.013 -1.164 3.303", "Ge -2.023 1.169 -3.296", "Ge 2.028 1.169 -3.295", "Ge 4.042 0.005 -0.002", "Ge 2.020 -1.164 3.302", "Ge 0.003 -2.340 -3.295", "Ge 2.018 -3.502 -0.002", "Ge 0.003 2.329 3.303"]}, "run_times": ["r²SCAN relaxation of the perfect crystal, in VASP (2 atoms): 169 s on 16 vCPUs (AMD EPYC).", "r²SCAN relaxation of a fault, with single points of it and of the perfect crystal, in VASP (20 atoms): 282 s on 32 vCPUs (AMD EPYC).", "a search of a guest's sites and forms on the learned potential PET-MAD (240 atoms): 112 s on 16 vCPUs (AMD EPYC).", "r²SCAN runs of the wide cell without a guest, in VASP, 2 runs (240 atoms): 1,178 to 3,998 s each on 32 vCPUs (AMD EPYC).", "r²SCAN relaxation and single point of a guest at one site, in VASP, 5 runs (240 atoms): 3,144 to 5,151 s each on 32 vCPUs (AMD EPYC).", "HSE06 single points on r²SCAN's structures, in VASP, 3 runs (240 atoms): 5,383 to 6,291 s each on 32 vCPUs (AMD EPYC).", "PBEsol search for the perfect crystal's volume, in VASP (2 atoms): 15 s on 16 vCPUs (AMD EPYC).", "PBEsol single points on r²SCAN's structures, in VASP, 3 runs (240 atoms): 2,390 to 3,657 s each on 32 vCPUs (AMD EPYC)."]}